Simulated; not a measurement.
{"material": "P2₁/m V₂O₅(001) on Cmcm CaSO₄(100)", "family": "junctions of semiconductors and insulators", "design": {"substrate": "CaSO4", "film": "V2O5", "fit": 1}, "method": "One abrupt interface between two stoichiometric slabs in vacuum, at 0 K, with the film strained to the substrate. Indices are on the axes of each space group's standard setting. Each crystal was relaxed beforehand in r²SCAN+rVV10 in VASP. The learned potential PET-MAD ranked its faces and endings, and with D3 chose the arrangement, and but for magnetic metals and some other magnets set the film's thinning and inner displacements and each slab's far face, which DFT holds as they are. r²SCAN+rVV10 in our DFT code (PAW, 480 eV, dipole correction) relaxed up to 6 Å on each side of the interface, and the same atoms of each slab alone, for up to three pairs of endings. The values are those of the pair with the highest work of separation less the cost of its two cuts, which is the potential's less what the bare slabs gain in DFT. Band edges are those of the unstrained bulk crystals in HSE06, plus any spin–orbit shift from r²SCAN in VASP, lined up by the atoms' potentials in each slab's middle, and followed to the interface along any field there.", "check_against_measurements": {"summary": "The valence offsets were compared with published measurements on 103 pairs, whatever face was measured, and the conduction offsets on 40, many of them derived from measured gaps. They were 0.91 and 0.93 eV off (root mean square). Half of the valence offsets were within 0.38 eV, but 19 missed by over 1 eV, and the worst by 3.9 eV. Sorted afterwards, those with a face that is said to be made neutral by a partly filled plane, or with a warning of a field, did no better than predicting no change, and those with a gap of over 6 eV were about 1.2 eV off. The work and the dipole are unchecked. About a fifth of the library was added after this comparison: most of its magnets, ordered alloys and semimetals, every crystal of over 24 atoms, and those with Pr, Nd or a noble gas.", "properties": {"valence offset": {"bar": "missed, with a mean error in a change of 0.92 eV, against a bar of 0.35 and 1.76 for predicting no change", "least_change_taken_as_resolved": "0.95 eV"}, "conduction offset": {"bar": "missed, with a mean error in a change of 0.70 eV, against a bar of 0.35 and 1.42 for predicting no change", "least_change_taken_as_resolved": "0.95 eV"}}}, "warnings": ["Nothing tests how far the two crystals would react in time, or whether this interface could be grown. Other faces, endings or oxygen contents can give very different values."], "caution": "Some of these results are doubtful; see the notes after them.", "substrate": {"formula": "CaSO4", "space_group": "Cmcm", "lattice_lengths_A": [6.945, 6.18, 6.971], "face": "(100)", "cells_in_the_ending": 1, "outer_planes_before_relaxing": "O₂, Ca₂S₂O₄ at 1.2 Å, O₂ at 2.4 Å", "on_the_relaxed_bare_face": "each element's outermost atom lies at a depth of 0.0 Å for O, 1.1 Å for S and 1.2 Å for Ca", "hse06_gap_eV": 8.22, "r2scan_rvv10_gap_without_spin_orbit_coupling_eV": 6.95, "spin_orbit_coupling_included": false, "bare_ionisation_energy_eV": 8.86, "bare_electron_affinity_eV": 0.65}, "film": {"formula": "V2O5", "space_group": "P2_1/m", "lattice_lengths_A": [6.248, 3.549, 6.996], "face": "(001)", "cells_in_the_ending": 1, "outer_planes_before_relaxing": "O, VO at 1.5 Å, O₂ at 2.2 Å, V at 2.8 Å", "on_the_relaxed_bare_face": "each element's outermost atom lies at a depth of 0.0 Å for O and 1.5 Å for V", "note": "The lattice lengths are the unstrained crystal's, and the bare levels the strained film's.", "hse06_gap_eV": 2.83, "r2scan_rvv10_gap_without_spin_orbit_coupling_eV": 1.75, "spin_orbit_coupling_included": false, "bare_ionisation_energy_eV": 9.78, "bare_electron_affinity_eV": 6.94}, "fit": "2 cells of V₂O₅(001) on 1 of CaSO₄(100), with [100] along [010], in 43.1 Å² and 156 atoms; the film is strained by −1.1% and −1.8% in the plane and +2.7% along its normal", "values": {"valence_offset_eV": -1.45, "conduction_offset_eV": -6.84, "work_of_separation_J_per_m2": 0.35, "shortest_distance_across_A": 2.58, "interface_dipole_eV": -0.54, "alignment": "staggered (type II), with the lower conduction edge in V₂O₅ and the higher valence edge in CaSO₄"}, "standard_errors": {}, "definitions": {"valence_offset_eV": "The film's valence edge less the substrate's.", "conduction_offset_eV": "The film's conduction edge less the substrate's.", "work_of_separation_J_per_m2": "The energy to part the interface into two relaxed slabs, with the film still strained.", "shortest_distance_across_A": "The shortest distance between an atom of the substrate and one of the film.", "interface_dipole_eV": "How far joining raises the film's levels against the substrate's, from where a common vacuum level puts them."}, "search": ["the learned potential PET-MAD, with D3's dispersion, relaxed 32 placings, and has a work of separation of 0.49 J/m² for this one", "CaSO₄ ends, before relaxing and in one cell of its face, in O₂, Ca₂S₂O₄ at 1.2 Å, O₂ at 2.4 Å", "V₂O₅ ends, before relaxing and in one cell of its face, in O, VO at 1.5 Å, O₂ at 2.2 Å, V at 2.8 Å"], "other_endings": [], "bonding": "shortest distance across 2.58 Å (O–Ca, the film's atom first); contacts within 1.17 times their covalent radii and 0.7 Å of both atoms' shortest: O–Ca 4.6 per nm² at 2.58–2.63 Å", "structure": {"cell_A": [[6.18, 0.0, 0.0], [0.0, 6.971, 0.0], [0.0, 0.0, 56.0]], "symbols": "O O Ca Ca S S O O O O O O O O Ca Ca S S O O O O O O O O Ca Ca S S O O O O O O O O Ca Ca S S O O O O O O O O Ca Ca S S O O O O O O O O Ca Ca S S O O O O O O O O V O O V O O V O O V O O O O V O O V O O V O O V O O O O V O O V O O V O O V O O O O V O O V O O V O O V O O O O V O O V O O V O O V O O O O V O O V O O V O O V O O", "substrate_atoms": 72, "positions_from_the_learned_potential_A": [[0.05, 5.23, 6.78], [6.13, 1.75, 6.78], [4.07, 1.74, 8.03], [2.11, 5.23, 8.03], [0.93, 1.75, 7.85], [5.25, 5.23, 7.85], [4.33, 4.06, 7.79], [1.85, 2.92, 7.79], [1.85, 0.57, 7.79], [4.33, 6.4, 7.8], [0.19, 1.74, 9.14], [6.0, 5.23, 9.15], [3.03, 5.23, 10.24], [3.15, 1.74, 10.24], [0.92, 1.74, 11.41], [5.26, 5.23, 11.41], [4.03, 1.74, 11.43], [2.15, 5.23, 11.43], [1.27, 4.05, 11.41], [4.91, 2.93, 11.42], [4.91, 0.56, 11.42], [1.27, 6.41, 11.42], [3.16, 1.74, 12.62], [3.02, 5.23, 12.62], [6.11, 5.23, 13.71], [0.07, 1.74, 13.71], [4.01, 1.74, 14.9], [2.17, 5.23, 14.9], [0.94, 1.74, 14.9], [5.24, 5.23, 14.9], [4.36, 4.05, 14.9], [1.82, 2.92, 14.9], [1.82, 0.56, 14.9], [4.36, 6.41, 14.9], [0.07, 1.74, 16.09], [6.11, 5.23, 16.09], [3.02, 5.23, 17.19], [3.16, 1.74, 17.19], [0.92, 1.74, 18.38], [5.26, 5.23, 18.38], [4.03, 1.74, 18.38], [2.15, 5.23, 18.38], [1.27, 4.05, 18.38], [4.91, 2.92, 18.38], [4.91, 0.56, 18.38], [1.27, 6.41, 18.38], [3.16, 1.74, 19.56], [3.02, 5.23, 19.56], [6.11, 5.23, 20.66], [0.07, 1.74, 20.66], [4.01, 1.74, 21.92], [2.17, 5.23, 21.92], [0.94, 1.74, 21.85], [5.24, 5.23, 21.86], [4.36, 4.05, 21.85], [1.83, 2.93, 21.84], [1.83, 0.56, 21.84], [4.36, 6.41, 21.85], [0.07, 1.74, 23.04], [6.12, 5.23, 23.05], [2.96, 5.23, 24.13], [3.18, 1.74, 24.12], [0.93, 1.75, 25.36], [5.24, 5.24, 25.36], [3.99, 1.75, 25.37], [2.18, 5.24, 25.4], [1.27, 4.06, 25.44], [4.9, 2.93, 25.36], [4.91, 0.58, 25.38], [1.27, 6.41, 25.43], [3.07, 1.76, 26.49], [3.14, 5.24, 26.5], [3.72, 0.08, 49.22], [1.46, 0.09, 47.83], [3.33, 0.08, 47.71], [3.34, 5.31, 47.08], [5.18, 0.08, 46.93], [0.54, 0.08, 46.4], [0.83, 5.31, 45.88], [2.62, 0.09, 45.44], [2.93, 5.32, 44.94], [4.46, 5.32, 44.4], [0.12, 0.07, 44.23], [0.13, 5.27, 43.6], [1.98, 5.32, 43.51], [3.71, 0.16, 42.05], [5.98, 5.23, 42.08], [1.52, 0.07, 40.62], [3.37, 0.11, 40.51], [3.39, 5.3, 39.88], [5.24, 6.97, 39.77], [0.57, 0.1, 39.19], [0.87, 5.32, 38.67], [2.68, 0.08, 38.27], [2.97, 5.3, 37.75], [4.49, 5.4, 37.17], [0.16, 0.09, 37.07], [0.17, 5.29, 36.43], [2.02, 5.32, 36.32], [3.74, 0.16, 34.87], [6.01, 5.23, 34.89], [1.55, 0.08, 33.44], [3.4, 0.12, 33.35], [3.41, 5.33, 32.71], [5.25, 0.08, 32.56], [0.6, 0.08, 32.02], [0.9, 5.31, 31.51], [2.72, 0.09, 31.06], [3.02, 5.32, 30.59], [4.55, 5.32, 30.03], [0.22, 0.08, 29.88], [0.24, 5.3, 29.26], [2.07, 5.32, 29.15], [5.98, 5.29, 27.75], [3.72, 3.56, 49.22], [1.46, 3.57, 47.83], [3.33, 3.56, 47.71], [3.34, 1.83, 47.08], [5.18, 3.57, 46.93], [0.54, 3.57, 46.4], [0.83, 1.83, 45.88], [2.62, 3.57, 45.44], [2.93, 1.83, 44.94], [4.46, 1.84, 44.4], [0.12, 3.56, 44.23], [0.13, 1.79, 43.6], [1.98, 1.84, 43.51], [3.71, 3.65, 42.05], [5.98, 1.75, 42.08], [1.52, 3.56, 40.62], [3.37, 3.59, 40.51], [3.39, 1.81, 39.88], [5.24, 3.48, 39.77], [0.57, 3.59, 39.19], [0.87, 1.84, 38.67], [2.68, 3.56, 38.27], [2.97, 1.81, 37.75], [4.49, 1.91, 37.17], [0.16, 3.58, 37.07], [0.17, 1.8, 36.43], [2.02, 1.84, 36.32], [3.74, 3.65, 34.87], [6.01, 1.75, 34.89], [1.55, 3.56, 33.44], [3.4, 3.61, 33.35], [3.42, 1.84, 32.7], [5.25, 3.57, 32.56], [0.6, 3.57, 32.02], [0.89, 1.83, 31.52], [2.73, 3.58, 31.07], [3.06, 1.83, 30.6], [4.57, 1.83, 30.01], [0.22, 3.57, 29.88], [0.28, 1.81, 29.26], [2.1, 1.84, 29.17], [6.16, 1.8, 27.71]], "relaxed_positions_A": [[0.05, 5.23, 6.78], [6.13, 1.75, 6.78], [4.07, 1.74, 8.03], [2.11, 5.23, 8.03], [0.93, 1.75, 7.85], [5.25, 5.23, 7.85], [4.33, 4.06, 7.79], [1.85, 2.92, 7.79], [1.85, 0.57, 7.79], [4.33, 6.4, 7.8], [0.19, 1.74, 9.14], [6.0, 5.23, 9.15], [3.03, 5.23, 10.24], [3.15, 1.74, 10.24], [0.92, 1.74, 11.41], [5.26, 5.23, 11.41], [4.03, 1.74, 11.43], [2.15, 5.23, 11.43], [1.27, 4.05, 11.41], [4.91, 2.93, 11.42], [4.91, 0.56, 11.42], [1.27, 6.41, 11.42], [3.16, 1.74, 12.62], [3.02, 5.23, 12.62], [6.11, 5.23, 13.71], [0.07, 1.74, 13.71], [4.01, 1.74, 14.9], [2.17, 5.23, 14.9], [0.94, 1.74, 14.9], [5.24, 5.23, 14.9], [4.36, 4.05, 14.9], [1.82, 2.92, 14.9], [1.82, 0.56, 14.9], [4.36, 6.41, 14.9], [0.07, 1.74, 16.09], [6.11, 5.23, 16.09], [3.02, 5.23, 17.19], [3.16, 1.74, 17.19], [0.92, 1.74, 18.38], [5.26, 5.23, 18.38], [4.03, 1.74, 18.38], [2.15, 5.23, 18.38], [1.27, 4.05, 18.38], [4.91, 2.92, 18.38], [4.91, 0.56, 18.38], [1.27, 6.41, 18.38], [3.16, 1.74, 19.56], [3.02, 5.23, 19.56], [6.11, 5.23, 20.66], [0.07, 1.74, 20.66], [4.01, 1.74, 21.86], [2.17, 5.23, 21.87], [0.94, 1.74, 21.85], [5.24, 5.23, 21.85], [4.36, 4.05, 21.86], [1.83, 2.93, 21.85], [1.83, 0.56, 21.85], [4.36, 6.41, 21.86], [0.06, 1.74, 23.04], [6.12, 5.23, 23.05], [2.92, 5.24, 24.14], [3.2, 1.75, 24.12], [0.94, 1.76, 25.27], [5.21, 5.24, 25.28], [4.0, 1.76, 25.38], [2.16, 5.24, 25.42], [1.24, 4.07, 25.47], [4.91, 2.94, 25.4], [4.91, 0.58, 25.41], [1.25, 6.42, 25.47], [3.05, 1.76, 26.49], [3.13, 5.24, 26.51], [3.77, 0.06, 49.21], [1.51, 0.07, 47.82], [3.37, 0.06, 47.71], [3.38, 5.3, 47.07], [5.23, 0.07, 46.92], [0.58, 0.07, 46.39], [0.87, 5.29, 45.87], [2.67, 0.07, 45.43], [2.97, 5.3, 44.93], [4.5, 5.3, 44.39], [0.16, 0.06, 44.22], [0.18, 5.25, 43.6], [2.03, 5.31, 43.5], [3.75, 0.15, 42.04], [6.02, 5.21, 42.07], [1.57, 0.06, 40.61], [3.42, 0.09, 40.51], [3.44, 5.28, 39.87], [5.29, 6.95, 39.76], [0.62, 0.08, 39.18], [0.91, 5.3, 38.67], [2.72, 0.06, 38.26], [3.02, 5.28, 37.74], [4.53, 5.38, 37.16], [0.2, 0.08, 37.06], [0.21, 5.27, 36.42], [2.06, 5.31, 36.31], [3.79, 0.15, 34.86], [6.06, 5.21, 34.88], [1.57, 0.08, 33.45], [3.42, 0.11, 33.34], [3.43, 5.32, 32.72], [5.27, 0.08, 32.55], [0.62, 0.08, 32.02], [0.93, 5.31, 31.51], [2.73, 0.09, 31.08], [3.02, 5.32, 30.57], [4.56, 5.31, 30.03], [0.22, 0.08, 29.88], [0.22, 5.3, 29.25], [2.07, 5.32, 29.15], [5.96, 5.3, 27.75], [3.77, 3.55, 49.21], [1.51, 3.55, 47.82], [3.37, 3.55, 47.71], [3.38, 1.81, 47.07], [5.23, 3.55, 46.92], [0.58, 3.55, 46.39], [0.87, 1.81, 45.87], [2.67, 3.56, 45.43], [2.97, 1.82, 44.93], [4.5, 1.82, 44.39], [0.16, 3.54, 44.22], [0.18, 1.77, 43.6], [2.03, 1.82, 43.5], [3.75, 3.63, 42.04], [6.02, 1.73, 42.07], [1.57, 3.54, 40.61], [3.42, 3.57, 40.51], [3.44, 1.8, 39.87], [5.29, 3.46, 39.76], [0.62, 3.57, 39.18], [0.91, 1.82, 38.67], [2.72, 3.54, 38.26], [3.02, 1.8, 37.74], [4.53, 1.9, 37.16], [0.2, 3.56, 37.06], [0.21, 1.79, 36.42], [2.06, 1.82, 36.31], [3.79, 3.63, 34.86], [6.06, 1.73, 34.88], [1.57, 3.56, 33.45], [3.42, 3.6, 33.34], [3.44, 1.84, 32.71], [5.27, 3.57, 32.55], [0.63, 3.56, 32.02], [0.93, 1.82, 31.51], [2.73, 3.57, 31.08], [3.06, 1.83, 30.59], [4.58, 1.83, 30.02], [0.23, 3.57, 29.88], [0.26, 1.82, 29.26], [2.1, 1.83, 29.17], [6.14, 1.81, 27.72]], "largest_force_eV_per_A": 0.016}, "notes_on_the_results": {"warnings": ["The slab of CaSO₄ carries a field, by which its levels are put 0.12 eV higher at the interface than in its middle. The values are less sure for that."]}, "run_times": ["structure search with the learned potential PET-MAD and D3 (156 atoms): 442 s on 16 vCPUs (AMD EPYC).", "r²SCAN+rVV10 potentials and edges of a bulk crystal in our DFT code, 2 runs (12 to 14 atoms): 5 to 6 s each on 16 vCPUs (AMD EPYC).", "HSE06 band edges of a bulk crystal in our DFT code, 2 runs (12 to 14 atoms): 8 to 11 s each on 16 vCPUs (AMD EPYC).", "r²SCAN+rVV10 relaxation of a slab in our DFT code, 3 runs (72 to 156 atoms): 37 to 765 s each on 16 vCPUs (AMD EPYC, Intel Xeon).", "r²SCAN+rVV10 single point of a slab in our DFT code, 3 runs (72 to 156 atoms): 36 to 238 s each on 16 vCPUs (AMD EPYC, Intel Xeon)."]}